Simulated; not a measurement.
{"material": "P4₂/mnm RuO₂(100) on I4/mmm La₂O₂Te(103)", "family": "metals on semiconductors and insulators", "design": {"substrate": "La2O2Te", "film": "RuO2", "fit": 1}, "method": "One abrupt interface between two stoichiometric slabs in vacuum, at 0 K, with the film strained to the substrate. Indices are on the axes of each space group's standard setting. Each crystal was relaxed beforehand in r²SCAN+rVV10 in VASP. The learned potential PET-MAD ranked its faces and endings, and with D3 chose the arrangement, and but for magnetic metals and some other magnets set the film's thinning and inner displacements and each slab's far face, which DFT holds as they are. r²SCAN+rVV10 in our DFT code (PAW, 480 eV, dipole correction) relaxed up to 6 Å on each side of the interface, and the same atoms of each slab alone, for up to three pairs of endings. The values are those of the pair with the highest work of separation less the cost of its two cuts, which is the potential's less what the bare slabs gain in DFT. Band edges are those of the unstrained bulk crystals in HSE06, plus any spin–orbit shift from r²SCAN in VASP, lined up by the atoms' potentials in each slab's middle, and followed to the interface along any field there.", "check_against_measurements": {"summary": "The barriers were compared with published measurements on 249 pairs, whatever face was measured and with a pair's two barriers related by its measured gap, and were 0.45 eV off for electrons and 0.53 for holes (root mean square), with the largest misses on wide gaps. Their differences between two substrates under one metal beat predicting none, though for electrons only narrowly without the gaps of over 5 eV, but those between two metals on one substrate didn't: they were 0.44 eV off against 0.38, though 70% of those measured at 0.2 eV or more had the right sign. The works were compared with those of 62 pairs, mostly from liquid drops on ceramics or glass and then raised by 28% (the median by which the solid metals' calculated surface energies exceed their liquids' measured surface tensions), and were 0.76 J/m² too high on average, most of all on nitrides, SiC and diamond, and their differences were worse than predicting none (1.04 against 0.54 J/m²). The dipole is unchecked. Where two metals' barriers were calculated to differ by 0.65 eV or more, the measured difference was typically a third of that, so a ranking of metals is the calculation's, and may not hold in real contacts. The 25 electron barriers that were calculated at 0.6 eV or less, with 1.5 eV or more for holes, were 0.5 eV too low on average. About a fifth of the library was added after this comparison: most of its magnets, ordered alloys and semimetals, every crystal of over 24 atoms, and those with Pr, Nd or a noble gas. Eleven electron barriers with those metals, seven of them Cr's, were then 0.77 eV off, or 0.43 without Cr on BN, which was 2.2 eV too low. Three more were stopped unfinished.", "properties": {"electron barrier": {"bar": "missed, with an error in a change of substrate of 0.63 eV, against a bar of 0.40 and 1.31 for predicting no change", "least_change_taken_as_resolved": "0.65 eV"}, "hole barrier": {"bar": "missed, with an error in a change of substrate of 0.80 eV, against a bar of 0.40 and 1.71 for predicting no change", "least_change_taken_as_resolved": "0.8 eV"}}, "failed": {"a barrier's change between two metals on one substrate": "an error of 0.44 eV, against a bar of 0.40 and 0.38 for predicting no change", "work of separation": "an error in a change of 1.04 J/m², against a bar of 0.45 and 0.54 for predicting no change"}}, "known_limit": "Against measurements of liquid metals on crystals with a gap, this method's works of separation did worse than predicting no change. They are those of ideal, clean faces, and can be many times the measured ones, above all on diamond, SiC and nitrides. Our DFT code often warns that a k-mesh, which is shifted off Γ, lacks the crystal's symmetry. For 107 bulk crystals with that warning, the HSE06 gaps were within 0.1 eV of VASP's. Its effect on the slabs is untested.", "warnings": ["Nothing tests how far the two crystals would react in time, or whether this interface could be grown. Other faces, endings or oxygen contents can give very different values."], "caution": "Some of these results are doubtful; see the notes after them.", "substrate": {"formula": "La2O2Te", "space_group": "I4/mmm", "lattice_lengths_A": [4.113, 4.113, 13.07], "face": "(103)", "cells_in_the_ending": 1, "outer_planes_before_relaxing": "O, La₂Te at 0.7 Å, O at 1.5 Å, O at 3.0 Å", "on_the_relaxed_bare_face": "each element's outermost atom lies at a depth of 0.0 Å for O, 0.7 Å for Te and 0.7 Å for La", "hse06_gap_eV": 2.62, "r2scan_rvv10_gap_without_spin_orbit_coupling_eV": 2.46, "spin_orbit_coupling_included": true, "bare_ionisation_energy_eV": 4.29, "bare_electron_affinity_eV": 1.67}, "film": {"formula": "RuO2", "space_group": "P4_2/mnm", "lattice_lengths_A": [4.469, 4.469, 3.11], "face": "(100)", "cells_in_the_ending": 1, "outer_planes_before_relaxing": "O, Ru at 0.9 Å, O at 1.7 Å, O at 2.2 Å", "on_the_relaxed_bare_face": "each element's outermost atom lies at a depth of 0.0 Å for O and 1.0 Å for Ru", "note": "The lattice lengths are the unstrained crystal's, and the bare levels the strained film's.", "bare_work_function_eV": 5.83}, "fit": "8 cells of RuO₂(100) on 3 of La₂O₂Te(103), with [011] along [3-3-1], in 110.9 Å² and 249 atoms; the film is strained by +0.6% and −0.8% in the plane and −0.5% along its normal", "values": {"electron_barrier_eV": 2.54, "hole_barrier_eV": 0.08, "work_of_separation_J_per_m2": 1.47, "shortest_distance_across_A": 2.08, "interface_dipole_eV": 1.62}, "standard_errors": {}, "definitions": {"electron_barrier_eV": "The substrate's conduction edge less the Fermi level.", "hole_barrier_eV": "The Fermi level less the substrate's valence edge.", "work_of_separation_J_per_m2": "The energy to part the interface into two relaxed slabs, with the film still strained.", "shortest_distance_across_A": "The shortest distance between an atom of the substrate and one of the film.", "interface_dipole_eV": "How far joining raises the film's levels against the substrate's, from where a common vacuum level puts them."}, "search": ["the learned potential PET-MAD, with D3's dispersion, relaxed 32 placings, and has a work of separation of 1.49 J/m² for this one", "La₂O₂Te ends, before relaxing and in one cell of its face, in O, La₂Te at 0.7 Å, O at 1.5 Å, O at 3.0 Å", "RuO₂ ends, before relaxing and in one cell of its face, in O, Ru at 0.9 Å, O at 1.7 Å, O at 2.2 Å"], "other_endings": [], "bonding": "shortest distance across 2.08 Å (Ru–O, the film's atom first); contacts within 1.17 times their covalent radii and 0.7 Å of both atoms' shortest: Ru–O 2.7 per nm² at 2.08–2.12 Å, O–La 8.1 per nm² at 2.32–2.90 Å, Ru–Te 2.7 per nm² at 2.87–2.94 Å", "structure": {"cell_A": [[-6.17, -8.987, 0.0], [6.17, -8.987, 0.0], [0.0, 0.0, 48.0]], "symbols": "O La Te La O O La Te La O O La Te La O O La Te La O O La Te La O O La Te La O O La Te La O O La Te La O O La Te La O O La Te La O O La Te La O O La Te La O O La Te La O O La Te La O O La Te La O O La Te La O O La Te La O O La Te La O O La Te La O O La Te La O O La Te La O O Ru O O Ru O O Ru O O Ru O O Ru O O Ru O O Ru O O Ru O O Ru O O Ru O O Ru O O Ru O O Ru O O Ru O O Ru O O Ru O O Ru O O Ru O O Ru O O Ru O O Ru O O Ru O O Ru O O Ru O O Ru O O Ru O O Ru O O Ru O O Ru O O Ru O O Ru O O Ru O O Ru O O Ru O O Ru O O Ru O O Ru O O Ru O O Ru O O Ru O O Ru O O Ru O O Ru O O Ru O O Ru O O Ru O O Ru O O Ru O", "substrate_atoms": 105, "positions_from_the_learned_potential_A": [[0.0, -4.94, 7.24], [-0.0, -7.22, 7.91], [-0.01, -1.06, 7.91], [-2.06, -4.08, 7.94], [-2.06, -6.32, 8.66], [0.0, -7.66, 10.17], [4.11, -9.98, 10.78], [0.0, -3.89, 10.85], [-2.06, -6.81, 11.01], [-0.0, -0.09, 11.63], [4.11, -10.47, 13.11], [-2.06, -3.76, 13.79], [0.0, -6.68, 13.86], [0.0, -0.61, 13.93], [0.0, -2.89, 14.61], [-2.06, -4.3, 16.1], [-2.06, -6.59, 16.78], [4.11, -9.5, 16.85], [0.0, -3.44, 16.92], [0.0, -5.72, 17.6], [-2.06, -7.13, 19.09], [-0.0, -0.42, 19.77], [-2.06, -3.34, 19.84], [0.0, -6.26, 19.91], [-0.0, -8.54, 20.59], [-0.01, -0.88, 22.05], [-0.05, -3.19, 22.71], [-2.06, -6.15, 22.84], [4.11, -8.98, 22.9], [4.1, -11.21, 23.48], [-0.09, -3.7, 24.9], [-0.07, -5.9, 25.97], [-2.05, -9.05, 25.85], [4.09, -11.67, 25.87], [-2.06, -5.0, 26.79], [-2.06, -13.93, 7.24], [4.11, -7.22, 7.91], [-2.06, -10.05, 7.91], [2.05, -4.08, 7.94], [2.06, -6.32, 8.66], [4.11, -7.66, 10.17], [-4.12, -9.98, 10.78], [-2.06, -12.88, 10.85], [2.06, -6.81, 11.01], [-2.06, -9.07, 11.63], [-4.11, -10.47, 13.11], [2.06, -3.76, 13.79], [4.11, -6.68, 13.86], [-2.06, -9.6, 13.93], [-2.06, -11.88, 14.61], [2.06, -4.3, 16.1], [2.06, -6.59, 16.78], [-4.11, -9.5, 16.85], [-2.06, -12.42, 16.92], [-2.06, -14.7, 17.6], [2.06, -7.13, 19.09], [-2.06, -9.41, 19.77], [2.06, -3.34, 19.84], [4.11, -6.26, 19.91], [4.11, -8.54, 20.59], [-2.04, -9.91, 22.05], [-2.03, -12.23, 22.8], [2.07, -6.13, 22.93], [-4.1, -9.03, 22.89], [-4.1, -11.32, 23.39], [-2.04, -12.82, 25.13], [-1.97, -14.96, 26.21], [1.91, -8.99, 25.92], [-4.19, -11.76, 25.73], [1.67, -4.76, 26.9], [2.06, -13.93, 7.24], [-4.12, -7.22, 7.91], [2.05, -10.05, 7.91], [-0.01, -13.07, 7.94], [-0.0, -15.3, 8.66], [-4.11, -7.66, 10.17], [-0.0, -9.98, 10.78], [2.06, -12.88, 10.85], [-0.0, -15.8, 11.01], [2.06, -9.07, 11.63], [0.0, -10.47, 13.11], [-0.0, -12.75, 13.79], [-4.11, -6.68, 13.86], [2.06, -9.6, 13.93], [2.06, -11.88, 14.61], [0.0, -13.29, 16.1], [-0.0, -15.57, 16.78], [-0.0, -9.5, 16.85], [2.06, -12.42, 16.92], [2.06, -14.7, 17.6], [-0.0, -16.12, 19.09], [2.06, -9.41, 19.77], [0.0, -12.33, 19.84], [-4.11, -6.26, 19.91], [-4.11, -8.54, 20.59], [2.06, -9.86, 22.06], [2.08, -12.18, 22.72], [-0.0, -15.12, 22.88], [-0.01, -9.03, 22.91], [-0.0, -11.3, 23.48], [2.12, -12.73, 24.9], [-4.03, -5.94, 25.96], [-5.98, -8.97, 25.83], [0.11, -11.77, 25.84], [0.24, -13.98, 26.82], [-2.2, -5.41, 40.76], [-0.66, -5.95, 39.81], [-2.2, -6.92, 38.94], [-0.66, -4.64, 38.47], [-2.2, -3.79, 37.57], [-0.66, -7.43, 36.67], [-2.2, -5.19, 36.23], [-0.66, -6.02, 35.33], [-2.2, -6.83, 34.4], [-0.66, -4.59, 34.03], [-2.19, -3.77, 33.1], [-0.65, -7.4, 32.23], [-2.19, -5.16, 31.71], [-0.64, -6.04, 30.84], [-2.17, -6.95, 30.01], [-0.56, -4.74, 29.39], [-2.17, -3.87, 28.59], [-0.45, -7.25, 27.84], [-2.2, -9.9, 40.76], [-0.66, -10.45, 39.81], [-2.2, -11.41, 38.94], [-0.66, -9.13, 38.47], [-2.2, -8.28, 37.57], [-0.66, -11.92, 36.67], [-2.2, -9.68, 36.23], [-0.66, -10.52, 35.33], [-2.2, -11.32, 34.4], [-0.66, -9.08, 34.03], [-2.2, -8.24, 33.1], [-0.66, -11.87, 32.21], [-2.17, -9.57, 31.69], [-0.61, -10.47, 30.8], [-2.2, -11.28, 30.08], [-0.53, -9.16, 29.29], [-2.12, -8.19, 28.54], [-0.84, -11.86, 27.95], [-5.29, -9.9, 40.76], [-3.74, -10.45, 39.81], [0.89, -2.42, 38.94], [-3.74, -9.13, 38.47], [-5.28, -8.28, 37.57], [-3.74, -11.92, 36.67], [-5.28, -9.68, 36.23], [-3.74, -10.52, 35.33], [0.89, -2.33, 34.4], [-3.74, -9.08, 34.03], [-5.29, -8.25, 33.11], [-3.75, -11.85, 32.22], [-5.32, -9.61, 31.71], [-3.76, -10.42, 30.84], [0.88, -2.39, 30.04], [-3.74, -9.12, 29.34], [-5.36, -8.18, 28.57], [-3.71, -11.47, 27.97], [0.88, -5.41, 40.76], [2.43, -5.95, 39.81], [0.89, -6.92, 38.94], [2.43, -4.64, 38.47], [0.89, -3.79, 37.57], [2.43, -7.43, 36.67], [0.89, -5.19, 36.23], [2.43, -6.02, 35.33], [0.89, -6.83, 34.4], [2.43, -4.59, 34.03], [0.88, -3.74, 33.1], [2.42, -7.43, 32.29], [0.86, -5.16, 31.78], [2.41, -6.06, 30.98], [0.93, -6.96, 30.1], [2.43, -4.71, 29.64], [1.05, -3.71, 28.63], [2.62, -6.88, 27.87], [0.88, -9.9, 40.76], [2.43, -10.45, 39.81], [0.89, -11.41, 38.94], [2.43, -9.13, 38.47], [0.89, -8.28, 37.57], [2.43, -11.92, 36.67], [0.89, -9.68, 36.23], [2.43, -10.52, 35.33], [0.89, -11.32, 34.4], [2.43, -9.08, 34.03], [0.88, -8.27, 33.12], [2.43, -11.93, 32.24], [0.91, -9.66, 31.74], [2.43, -10.61, 30.85], [0.89, -11.5, 30.0], [2.45, -9.3, 29.45], [1.13, -8.11, 28.55], [2.37, -12.08, 27.66], [0.88, -14.39, 40.76], [-3.74, -5.95, 39.81], [0.89, -15.91, 38.94], [2.43, -13.62, 38.47], [0.89, -12.78, 37.57], [-3.74, -7.43, 36.67], [0.89, -14.17, 36.23], [-3.74, -6.02, 35.33], [0.89, -15.81, 34.4], [2.43, -13.57, 34.03], [0.88, -12.75, 33.1], [-3.74, -7.4, 32.23], [0.89, -14.14, 31.72], [-3.74, -6.05, 30.83], [0.85, -15.93, 30.03], [2.4, -13.76, 29.37], [0.76, -12.84, 28.62], [-3.76, -7.29, 27.84], [-2.2, -14.39, 40.76], [-0.66, -14.94, 39.81], [3.97, -6.92, 38.94], [-0.66, -13.62, 38.47], [-2.2, -12.78, 37.57], [-0.66, -16.42, 36.67], [-2.2, -14.17, 36.23], [-0.66, -15.01, 35.33], [3.97, -6.83, 34.4], [-0.66, -13.57, 34.03], [-2.2, -12.72, 33.1], [-0.65, -16.4, 32.25], [-2.19, -14.15, 31.81], [-0.67, -15.03, 30.9], [3.93, -6.99, 30.19], [-0.8, -13.68, 29.49], [-2.38, -12.62, 28.81], [-0.88, -16.24, 27.92], [3.97, -9.9, 40.76], [-0.66, -1.46, 39.81], [3.97, -11.41, 38.94], [5.51, -9.13, 38.47], [3.97, -8.28, 37.57], [-0.66, -2.94, 36.67], [3.97, -9.68, 36.23], [-0.66, -1.53, 35.33], [3.97, -11.32, 34.4], [5.51, -9.08, 34.03], [3.97, -8.28, 33.12], [-0.66, -2.9, 32.22], [3.96, -9.68, 31.74], [-0.69, -1.54, 30.82], [3.97, -11.51, 29.98], [5.43, -9.18, 29.37], [3.8, -8.15, 28.72], [-0.53, -2.99, 27.75]], "relaxed_positions_A": [[0.0, -4.94, 7.24], [-0.0, -7.22, 7.91], [-0.01, -1.06, 7.91], [-2.06, -4.08, 7.94], [-2.06, -6.32, 8.66], [0.0, -7.66, 10.17], [4.11, -9.98, 10.78], [0.0, -3.89, 10.85], [-2.06, -6.81, 11.01], [-0.0, -0.09, 11.63], [4.11, -10.47, 13.11], [-2.06, -3.76, 13.79], [0.0, -6.68, 13.86], [0.0, -0.61, 13.93], [0.0, -2.89, 14.61], [-2.06, -4.3, 16.1], [-2.06, -6.59, 16.78], [4.11, -9.5, 16.85], [0.0, -3.44, 16.92], [0.0, -5.72, 17.6], [-2.06, -7.13, 19.09], [0.0, -0.42, 19.77], [-2.06, -3.34, 19.84], [0.0, -6.26, 19.91], [0.0, -8.54, 20.59], [-0.01, -0.92, 22.07], [-0.04, -3.24, 22.72], [-2.05, -6.18, 22.87], [4.12, -9.01, 22.9], [4.11, -11.25, 23.54], [-0.07, -3.77, 24.98], [-0.04, -5.93, 26.05], [-2.02, -9.08, 25.88], [4.1, -11.72, 25.91], [-2.06, -5.04, 26.89], [-2.06, -13.93, 7.24], [4.11, -7.22, 7.91], [-2.06, -10.05, 7.91], [2.05, -4.08, 7.94], [2.06, -6.32, 8.66], [4.11, -7.66, 10.17], [-4.12, -9.98, 10.78], [-2.06, -12.88, 10.85], [2.06, -6.81, 11.01], [-2.06, -9.07, 11.63], [-4.11, -10.47, 13.11], [2.06, -3.76, 13.79], [4.11, -6.68, 13.86], [-2.06, -9.6, 13.93], [-2.06, -11.88, 14.61], [2.06, -4.3, 16.1], [2.06, -6.59, 16.78], [-4.11, -9.5, 16.85], [-2.06, -12.42, 16.92], [-2.06, -14.7, 17.6], [2.06, -7.13, 19.09], [-2.06, -9.41, 19.77], [2.06, -3.34, 19.84], [4.11, -6.26, 19.91], [4.11, -8.54, 20.59], [-2.03, -9.95, 22.07], [-2.01, -12.28, 22.79], [2.05, -6.16, 22.96], [-4.09, -9.07, 22.88], [-4.09, -11.37, 23.41], [-2.02, -12.87, 25.18], [-1.95, -14.95, 26.32], [1.98, -9.03, 26.0], [-4.16, -11.81, 25.72], [1.74, -4.79, 27.0], [2.06, -13.93, 7.24], [-4.12, -7.22, 7.91], [2.05, -10.05, 7.91], [-0.01, -13.07, 7.94], [-0.0, -15.3, 8.66], [-4.11, -7.66, 10.17], [-0.0, -9.98, 10.78], [2.06, -12.88, 10.85], [-0.0, -15.8, 11.01], [2.06, -9.07, 11.63], [0.0, -10.47, 13.11], [0.0, -12.75, 13.79], [-4.11, -6.68, 13.86], [2.06, -9.6, 13.93], [2.06, -11.88, 14.61], [0.0, -13.29, 16.1], [0.0, -15.57, 16.78], [0.0, -9.5, 16.85], [2.06, -12.42, 16.92], [2.06, -14.7, 17.6], [0.0, -16.12, 19.09], [2.06, -9.41, 19.77], [0.0, -12.33, 19.84], [-4.11, -6.26, 19.91], [-4.11, -8.54, 20.59], [2.06, -9.9, 22.08], [2.09, -12.23, 22.74], [-0.01, -15.15, 22.92], [0.0, -9.05, 22.9], [0.01, -11.34, 23.52], [2.13, -12.79, 24.96], [-4.01, -5.99, 25.98], [-5.92, -9.0, 25.86], [0.13, -11.81, 25.87], [0.29, -14.02, 26.93], [-2.23, -5.46, 40.79], [-0.68, -6.01, 39.84], [-2.23, -6.97, 38.97], [-0.68, -4.69, 38.5], [-2.22, -3.84, 37.6], [-0.68, -7.48, 36.7], [-2.23, -5.24, 36.26], [-0.68, -6.08, 35.36], [-2.23, -6.88, 34.43], [-0.68, -4.64, 34.06], [-2.22, -3.81, 33.14], [-0.69, -7.45, 32.26], [-2.22, -5.19, 31.75], [-0.67, -6.08, 30.89], [-2.21, -6.97, 30.05], [-0.58, -4.77, 29.44], [-2.19, -3.91, 28.64], [-0.48, -7.32, 27.91], [-2.23, -9.95, 40.79], [-0.68, -10.5, 39.84], [-2.23, -11.47, 38.97], [-0.68, -9.18, 38.5], [-2.22, -8.34, 37.6], [-0.68, -11.98, 36.7], [-2.23, -9.73, 36.26], [-0.68, -10.57, 35.36], [-2.23, -11.37, 34.43], [-0.68, -9.13, 34.06], [-2.23, -8.3, 33.14], [-0.69, -11.92, 32.24], [-2.2, -9.63, 31.74], [-0.64, -10.53, 30.86], [-2.22, -11.35, 30.12], [-0.58, -9.21, 29.36], [-2.15, -8.24, 28.62], [-0.89, -11.91, 27.98], [-5.31, -9.95, 40.79], [-3.77, -10.5, 39.84], [0.86, -2.48, 38.97], [-3.77, -9.18, 38.5], [-5.31, -8.34, 37.6], [-3.77, -11.98, 36.7], [-5.31, -9.73, 36.26], [-3.77, -10.57, 35.36], [0.86, -2.39, 34.43], [-3.77, -9.13, 34.06], [-5.31, -8.3, 33.15], [-3.77, -11.9, 32.25], [-5.34, -9.65, 31.75], [-3.79, -10.48, 30.88], [0.84, -2.44, 30.08], [-3.76, -9.17, 29.4], [-5.38, -8.24, 28.65], [-3.77, -11.46, 27.98], [0.86, -5.46, 40.79], [2.4, -6.01, 39.84], [0.86, -6.97, 38.97], [2.4, -4.69, 38.5], [0.86, -3.84, 37.6], [2.4, -7.48, 36.7], [0.86, -5.24, 36.26], [2.4, -6.08, 35.36], [0.86, -6.88, 34.43], [2.4, -4.64, 34.06], [0.86, -3.79, 33.14], [2.4, -7.49, 32.31], [0.84, -5.21, 31.85], [2.39, -6.12, 31.03], [0.89, -7.01, 30.15], [2.38, -4.75, 29.69], [1.05, -3.74, 28.7], [2.56, -6.93, 27.94], [0.86, -9.95, 40.79], [2.4, -10.5, 39.84], [0.86, -11.47, 38.97], [2.4, -9.18, 38.5], [0.86, -8.34, 37.6], [2.4, -11.98, 36.7], [0.86, -9.73, 36.26], [2.4, -10.57, 35.36], [0.86, -11.37, 34.43], [2.4, -9.13, 34.06], [0.85, -8.32, 33.16], [2.4, -11.98, 32.27], [0.88, -9.71, 31.79], [2.39, -10.67, 30.9], [0.86, -11.55, 30.04], [2.39, -9.35, 29.52], [1.11, -8.18, 28.62], [2.34, -12.11, 27.72], [0.86, -14.45, 40.79], [-3.77, -6.01, 39.84], [0.86, -15.96, 38.97], [2.4, -13.68, 38.5], [0.86, -12.83, 37.6], [-3.77, -7.48, 36.7], [0.86, -14.23, 36.26], [-3.77, -6.08, 35.36], [0.86, -15.87, 34.43], [2.4, -13.63, 34.06], [0.85, -12.8, 33.14], [-3.77, -7.45, 32.25], [0.85, -14.18, 31.77], [-3.77, -6.08, 30.87], [0.83, -15.95, 30.06], [2.37, -13.79, 29.41], [0.72, -12.88, 28.67], [-3.79, -7.33, 27.9], [-2.23, -14.45, 40.79], [-0.68, -14.99, 39.84], [3.94, -6.97, 38.97], [-0.68, -13.68, 38.5], [-2.22, -12.83, 37.6], [-0.68, -16.47, 36.7], [-2.23, -14.23, 36.26], [-0.68, -15.06, 35.36], [3.94, -6.88, 34.43], [-0.68, -13.63, 34.06], [-2.23, -12.77, 33.13], [-0.67, -16.45, 32.27], [-2.22, -14.21, 31.86], [-0.7, -15.07, 30.93], [3.92, -7.02, 30.22], [-0.84, -13.72, 29.53], [-2.49, -12.65, 28.8], [-0.9, -16.32, 27.97], [3.94, -9.95, 40.79], [-0.68, -1.51, 39.84], [3.94, -11.47, 38.97], [5.49, -9.18, 38.5], [3.95, -8.34, 37.6], [-0.68, -2.99, 36.7], [3.94, -9.73, 36.26], [-0.68, -1.58, 35.36], [3.94, -11.37, 34.43], [5.49, -9.13, 34.06], [3.95, -8.33, 33.15], [-0.68, -2.95, 32.24], [3.92, -9.73, 31.78], [-0.72, -1.58, 30.86], [3.94, -11.55, 30.02], [5.42, -9.22, 29.43], [3.75, -8.22, 28.76], [-0.55, -3.02, 27.82]], "largest_force_eV_per_A": 0.051}, "notes_on_the_results": {"warnings": ["The slab of La₂O₂Te carries a field, by which its levels are put 0.30 eV higher at the interface than in its middle. The values are less sure for that."]}, "run_times": ["structure search with the learned potential PET-MAD and D3 (249 atoms): 536 s on 16 vCPUs (AMD EPYC).", "r²SCAN+rVV10 potentials and edges of a bulk crystal in our DFT code (5 atoms): 6 s on 16 vCPUs (AMD EPYC).", "HSE06 band edges of a bulk crystal in our DFT code (5 atoms): 17 s on 16 vCPUs (Intel Xeon).", "r²SCAN+rVV10 relaxation of a slab in our DFT code, 3 runs (105 to 249 atoms): 206 to 1,757 s each on 16 vCPUs (Intel Xeon).", "r²SCAN+rVV10 single point of a slab in our DFT code (249 atoms): 954 s on 60 vCPUs (Intel Xeon).", "r²SCAN+rVV10 single point of a slab in our DFT code, 2 runs (105 to 144 atoms): 243 to 306 s each on 16 vCPUs (Intel Xeon)."]}